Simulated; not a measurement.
{"formula": "BaGaO(BO3)", "space_group": "Pccn", "property": "elastic stiffness", "method": {"name": "r²SCAN, from the stresses under strains of about 1% with the atoms relaxed, at 0 K", "program": "dft", "known_error": "In our tests of r²SCAN on semiconductors and insulators without moments, the bulk modulus was typically 6% from the measured one (167 crystals), and the shear modulus 4%, mostly too high (57)."}, "notes": ["The constants are the independent ones, in Voigt's notation, with x along a and y in the plane of a and b.", "The first three moduli are a polycrystal's, as Hill's means of Reuss's and Voigt's bounds, and they give the sound speeds and the Debye temperature. The hydrostatic bulk modulus is a single crystal's, in the limit of zero pressure. The minimum conductivity is Cahill's estimate of what vibrations alone would carry in the same solid fully disordered, at high temperature, and isn't the crystal's.", "An elastically stable crystal can still have unstable vibrations.", "The remaining notes are on the crystal's structure and ground state.", "The gap in r²SCAN is typically 20 to 30% too narrow, by our tests."], "values": {"bulk_modulus_GPa": 67.7, "shear_modulus_GPa": 21.3, "young_modulus_GPa": 57.7, "poisson_ratio": 0.36, "elastically_stable": true, "elastic_constants_GPa": {"C11": 119, "C12": 63.4, "C13": 60.0, "C22": 69.6, "C23": 37.4, "C33": 147, "C44": 15.2, "C55": 32.0, "C66": 13.7}, "density_g_per_cm3": 4.26, "hydrostatic_bulk_modulus_GPa": 62.3, "bulk_modulus_bounds_GPa": [62.3, 73.1], "shear_modulus_bounds_GPa": [18.6, 23.9], "universal_anisotropy_index": 1.6, "bulk_over_shear_modulus": 3.19, "young_moduli_along_x_y_z_GPa": [56.4, 35.7, 116], "linear_compressibilities_along_x_y_z_per_TPa": [-0.1, 12.5, 3.66], "longitudinal_sound_speed_km_per_s": 4.75, "transverse_sound_speed_km_per_s": 2.23, "mean_sound_speed_km_per_s": 2.51, "debye_temperature_K": 299, "minimum_lattice_thermal_conductivity_W_per_m_K": 0.82}, "structure": {"cell": {"a": 9.36, "b": 15.805, "c": 5.94}, "sites": [["Ba", "8e", 0.1146, 0.1458, 0.1218], ["Ga", "8e", 0.2439, 0.5559, 0.1266], ["B", "8e", 0.0266, 0.6435, 0.8698], ["O", "8e", 0.0848, 0.6211, 0.0764], ["O", "8e", 0.0968, 0.6237, 0.6712], ["O", "8e", 0.1014, 0.1847, 0.6359], ["O", "8e", 0.2238, 0.0105, 0.8779]], "relaxed_in": "r²SCAN", "starting_structure": "a guess, made by putting other elements into another crystal's structure, and relaxing or resizing it with learned potentials"}, "ground_state": {"method": "r²SCAN", "program": "dft", "energy_above_hull_meV_per_atom": 2, "magnetic_order": "none"}, "run_times": {"this_property": ["r²SCAN relaxation in a fixed cell for the elastic constants, 7 runs (56 atoms, 24 k-points): from 34 s (3 steps) to 76 s (6 steps) on 16 vCPUs (Intel Xeon), summing to 6.5 min."]}}